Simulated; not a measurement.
{"formula": "Hf3Ni7As4", "space_group": "C2/m", "property": "plasma frequency and Fermi velocity", "method": {"name": "r²SCAN", "program": "The DFT code and BoltzTraP2 26.3.1", "known_error": "In our tests on 28 metals, its plasma frequencies missed the measured ones by 13% in the median and were mostly too high, most of all in the magnets Fe and FeSn, at 1.7 and 2.6 times the measured."}, "notes": ["BoltzTraP2 interpolated the bands from 787 irreducible k-points. The sums over the Fermi surface are at 300 K, without spin–orbit coupling. The plasma frequency is Drude's, unscreened. All electrons are taken to have one mean free path λ, which isn't calculated. Correlations that make electrons heavier are left out."], "values": {"plasma_frequency_eV": 2.24, "rms_fermi_velocity_1e5_m_per_s": 2.48, "resistivity_times_mean_free_path_1e-16_ohm_m2": 26.1, "lowest_plasma_frequency_eV": 1.84, "highest_plasma_frequency_eV": 2.45, "resistivity_times_mean_free_path_along_best_axis_1e-16_ohm_m2": 22.7, "resistivity_times_mean_free_path_along_worst_axis_1e-16_ohm_m2": 34.5}, "structure": {"cell": {"a": 14.226, "b": 3.777, "c": 8.76, "beta": 125.44}, "sites": [["Hf", "2a", 0, 0, 0], ["Hf", "4i", 0.3241, 0, 0.3315], ["Ni", "2c", 0, 0, 0.5], ["Ni", "4i", 0.162, 0, 0.4293], ["Ni", "4i", 0.3123, 0, 0.9803], ["Ni", "4i", 0.4883, 0, 0.6969], ["As", "4i", 0.1097, 0, 0.8267], ["As", "4i", 0.3408, 0, 0.7425]], "relaxed_in": "r²SCAN", "starting_structure": "a guess, made by putting other elements into another crystal's structure, and relaxing or resizing it with learned potentials"}, "ground_state": {"method": "r²SCAN", "program": "dft", "energy_above_hull_meV_per_atom": 0, "magnetic_order": "none"}, "notes_on_the_results": {"notes": ["The plasma frequency is 2.45 eV at 12° from [10−1], 2.38 along b and 1.84 at 19° from [101], with a root mean square of 2.24. On their own k-mesh, these sums have 0.43 states per eV and atom at the Fermi level.", "The resistivity times λ is 22.7 × 10⁻¹⁶ Ω m² at 14° from c, 23.8 along b and 34.5 at 14° from the normal to the bc plane, with a harmonic mean of 26.1."]}, "run_times": {"this_property": ["r²SCAN single point with band energies, 5 runs (14 atoms, 288 k-points): from 21 s (bands at 112 k-points) to 63 s (bands at 787 k-points) on 16 vCPUs, summing to 3.2 min.", "BoltzTraP2, band interpolation and Boltzmann transport, 3 runs (14 atoms, 5 bands): from 3 s (112 irreducible k-points) to 4 s (787 irreducible k-points) on 4 vCPUs (AMD EPYC), summing to 11 s.", "Together these used 52 vCPU-minutes."]}}